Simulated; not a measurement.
{"formula": "RaGa2As2O7", "space_group": "R32", "property": "Bader charges", "method": {"name": "r²SCAN, with Bader's analysis of the density", "program": "our DFT code", "known_error": "In our tests on over 100 crystals, our DFT code's and VASP's mean charges of an element differed by 0.01 e in the median, and by about 0.3 e at most, in perchlorates, where our DFT code's match a calculation with all the electrons."}, "notes": ["Sites are numbered by element in the order of the structure's list, and are given only where an element's atoms differ by 0.05 e or more.", "A Bader charge is not an oxidation state: in a salt it's usually smaller, and in an alloy it also counts how the atoms share the space.", "Our own script averages the atoms' charges, and gives any maximum of the density on a bond between two like atoms of a non-metal or metalloid to those atoms.", "The values leave out spin–orbit coupling.", "The remaining notes are on the crystal's structure and ground state.", "Nearly all the compounds of Ra from which the hull is built are copies of like elements' compounds, so a missing competing phase is likelier than usual.", "The gap in r²SCAN is typically 20 to 30% too narrow, by our tests."], "values": {"mean_charges_e": {"Ra": 1.74, "Ga": 1.96, "As": 1.76, "O": -1.31}, "charges_of_unlike_sites_e": {"O1": -1.37, "O2": -1.3}, "mean_basin_volumes_Å3": {"Ra": 30.1, "Ga": 9.1, "As": 21.2, "O": 17.2}}, "structure": {"cell": {"a": 5.404, "c": 25.372}, "sites": [["Ra", "3a", 0, 0, 0], ["Ga", "6c", 0, 0, 0.4306], ["As", "6c", 0, 0, 0.2299], ["O", "3b", 0, 0, 0.5], ["O", "18f", 0.0181, 0.4375, 0.9329]], "relaxed_in": "r²SCAN", "starting_structure": "a guess, made by putting other elements into another crystal's structure, with its cell estimated from like compounds, by learned potentials and a fit to DFT's volumes"}, "ground_state": {"method": "r²SCAN", "program": "our DFT code", "energy_above_hull_meV_per_atom": 0, "magnetic_order": "none"}, "run_times": {"this_property": ["Our DFT code, r²SCAN single point with Bader charges (12 atoms, 196 k-points): 36 s on 4 vCPUs (Intel Xeon)."]}}